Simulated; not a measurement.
{"series": "Adsorption of N on amorphous HfO₂", "what_changes": "how the surface is ended", "about": "These values are gathered from the members' own records, and the series may have further members that aren't given here. A pair of members is compared in the methods that have both. The methods disagree on it if two put it in opposite orders, each by more than any stated margin, and it's otherwise too close to tell if one is within that margin. Signs are counted likewise. A percentage is null where the mean size is within the margin. Agreement between methods doesn't show that they're right.", "quantities": [{"quantity": "adsorption energy, in eV", "methods_and_checks": ["Plane-wave PAW DFT, with one adsorbate in a periodic slab's cell. A learned potential proposed the poses, r²SCAN+rVV10 relaxed the best, and the other functionals took its lowest structure, which they relaxed again on metals and left as it was elsewhere, so another form may be lower in them. Each value is for the lowest structure found in which the adsorbate stays whole, counted from the clean slab and the free adsorbate, and is negative for binding. A member that reacted in every start, or in effect in its lowest structure, is missing. Reactions weren't searched for and no barrier was calculated, so a member with no remark on a lower product may be only metastable too. Members can also differ in their cell, as each one's coverage shows, and unlike surfaces in their slab's thickness and in how fully they're ended."], "members": [{"member": "bare amorphous HfO₂", "note": "0.8 per nm²; N bonded to the surface's Hf at 2.20 Å, with 2 Hf–O bonds of the slab opened; its class is unchecked against measurements", "r²SCAN+rVV10": -2.0, "rev-vdW-DF2": -2.3, "RPBE-D3": -2.02, "HSE06-D3": -2.04, "ωB97M-V": -1.86}, {"member": "amorphous HfO₂ with 6.7 F per nm²", "note": "0.8 per nm²; N bonded to the surface's Hf at 2.15 Å, with 1 Hf–O and 1 Hf–F bonds of the slab opened, reaching below the outermost atoms; counted from a metastable form of the clean slab; its class is unchecked against measurements", "r²SCAN+rVV10": -1.63, "rev-vdW-DF2": -1.94, "RPBE-D3": -1.78, "HSE06-D3": -1.71, "ωB97M-V": -1.43}, {"member": "amorphous HfO₂ with 6.7 OH per nm²", "note": "0.8 per nm²; N bonded to the surface's Hf at 2.19 Å, with 1 Hf–O bond of the slab opened, reaching below the outermost atoms; its class is unchecked against measurements", "r²SCAN+rVV10": -1.67, "rev-vdW-DF2": -1.94, "RPBE-D3": -1.67, "HSE06-D3": -1.7, "ωB97M-V": -1.45}], "agreement": {"margin": 0.05, "all methods": {"on_each_member's_sign": {"agree": 3, "disagree": 0}, "on_each_pair's_order": {"agree": 2, "disagree": 0, "too_close_to_tell": 1}}, "rev-vdW-DF2 against r²SCAN+rVV10": {"on_each_member's_sign": {"agree": 3, "disagree": 0}, "on_each_pair's_order": {"agree": 2, "disagree": 0, "too_close_to_tell": 1}, "mean_difference": -0.293, "mean_absolute_difference_as_percent_of_the_mean_size": 16.6, "mean_absolute_difference_in_changes_between_members_as_percent_of_their_mean_size": 10.8}, "RPBE-D3 against r²SCAN+rVV10": {"on_each_member's_sign": {"agree": 3, "disagree": 0}, "on_each_pair's_order": {"agree": 2, "disagree": 0, "too_close_to_tell": 1}, "mean_difference": -0.0567, "mean_absolute_difference_as_percent_of_the_mean_size": 3.2, "mean_absolute_difference_in_changes_between_members_as_percent_of_their_mean_size": 40.5}, "HSE06-D3 against r²SCAN+rVV10": {"on_each_member's_sign": {"agree": 3, "disagree": 0}, "on_each_pair's_order": {"agree": 2, "disagree": 0, "too_close_to_tell": 1}, "mean_difference": -0.05, "mean_absolute_difference_as_percent_of_the_mean_size": 2.8, "mean_absolute_difference_in_changes_between_members_as_percent_of_their_mean_size": 13.5}, "ωB97M-V against r²SCAN+rVV10": {"on_each_member's_sign": {"agree": 3, "disagree": 0}, "on_each_pair's_order": {"agree": 2, "disagree": 0, "too_close_to_tell": 1}, "mean_difference": 0.187, "mean_absolute_difference_as_percent_of_the_mean_size": 10.6, "mean_absolute_difference_in_changes_between_members_as_percent_of_their_mean_size": 21.6}}}]}